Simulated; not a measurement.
{"formula": "Gd2RuGa6", "space_group": "Fm-3m", "property": "Bader charges", "method": {"name": "r²SCAN, with Bader's analysis of the density", "program": "our DFT code", "known_error": "In our tests on over 100 crystals, our DFT code's and VASP's mean charges of an element differed by 0.01 e in the median, and by about 0.3 e at most, in perchlorates, where our DFT code's match a calculation with all the electrons."}, "notes": ["A Bader charge is not an oxidation state: in a salt it's usually smaller, and in an alloy it also counts how the atoms share the space.", "Our own script averages the atoms' charges, and gives any maximum of the density on a bond between two like atoms of a non-metal or metalloid to those atoms.", "Electrons between the atoms, as in an electride, count as an atom's unless the density has a maximum there.", "The remaining notes are on the crystal's structure and ground state.", "r²SCAN can choose the wrong magnetic order in a metal."], "structure": {"cell": {"a": 8.746}, "sites": [["Gd", "8c", 0.25, 0.25, 0.25], ["Ru", "4a", 0, 0, 0], ["Ga", "24e", 0.2841, 0, 0]], "relaxed_in": "r²SCAN", "starting_structure": "a guess, made by putting other elements into another crystal's structure, and relaxing or resizing it with learned potentials"}, "values": {"mean_charges_e": {"Gd": 1.48, "Ru": -0.78, "Ga": -0.36}, "mean_basin_volumes_Å3": {"Gd": 18.0, "Ru": 20.4, "Ga": 18.5}}, "ground_state": {"method": "r²SCAN", "program": "our DFT code", "energy_above_hull_meV_per_atom": 32, "magnetic_order": "antiferromagnetic"}, "run_times": {"this_property": ["Our DFT code, r²SCAN single point with Bader charges (18 atoms, 256 k-points, spin-polarised): 22 s on 16 vCPUs (AMD EPYC)."]}}